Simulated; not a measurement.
{"series": "Local modes of V_Si–C_i in 4H-SiC, by charge", "what_changes": "the charge", "about": "These values are gathered from the members' own records, and the series may have further members that aren't given here. A pair of members is compared in the methods that have both. The methods disagree on it if two put it in opposite orders, each by more than any stated margin, and it's otherwise too close to tell if one is within that margin. Signs are counted likewise. A percentage is null where the mean size is within the margin. Agreement between methods doesn't show that they're right.", "quantities": [{"quantity": "the harmonic wavenumber of the highest local vibrational mode of the defect's light atoms and their neighbours, in cm⁻¹", "methods_and_checks": ["Plane-wave PAW DFT in VASP, by finite displacements, in cells of 64 to 224 sites. Each method relaxes the defect itself, on one fixed lattice. A mode counts as local only outside the host's phonon bands, so a defect with none may still vibrate faster than one whose mode lies in a gap between them. Another method's value is for the mode that is highest in r²SCAN, though it may not be that method's own highest. It's r²SCAN's value times their ratio, which may be from a smaller cell or fewer k-points. A small v is a vacancy. For modes of heavier atoms, r²SCAN passed a check against 45 measured lines in semiconductors, with none in an oxide. It found no mode for one. Its harmonic values of the rest were 2.0% off on average and 9% at worst, and its changes between defects in one host were 8% off, with the right sign in 269 of the 270 that were over 3%. HSE06 was about 2% off, and PBEsol and RPBE 3 to 4% too low."], "members": [{"member": "-1", "note": "In r²SCAN it lies 63% above the host's phonon bands. The light atom with the largest share is C (71%), which is nearest to C at 1.38 Å and V at 1.62 Å.", "r²SCAN": 1562.0, "HSE06": 1585.0, "PBEsol": 1535.0, "RPBE": 1531.0}, {"member": "0", "note": "In r²SCAN it lies 59% above the host's phonon bands. The light atom with the largest share is C (58%), which is nearest to C at 1.35 Å and Si at 1.74 Å.", "r²SCAN": 1520.0, "HSE06": 1562.0, "PBEsol": 1478.0, "RPBE": 1480.0}, {"member": "+1", "note": "In r²SCAN it lies 69% above the host's phonon bands. The light atom with the largest share is C (60%), which is nearest to C at 1.32 Å and V at 1.74 Å. Its spin is undecided.", "r²SCAN": 1613.0, "HSE06": 1627.0, "PBEsol": 1580.0, "RPBE": 1581.0}, {"member": "+2", "note": "In r²SCAN it lies 35% above the host's phonon bands. The light atom with the largest share is C (70%), which is nearest to C at 1.44 Å and C at 1.47 Å.", "r²SCAN": 1293.0, "HSE06": 1313.0, "PBEsol": 1305.0, "RPBE": 1289.0}, {"member": "+3", "note": "In r²SCAN it lies 46% above the host's phonon bands. The light atom with the largest share is C (68%), which is nearest to C at 1.41 Å and C at 1.41 Å.", "r²SCAN": 1394.0, "HSE06": 1420.0, "PBEsol": 1394.0, "RPBE": 1380.0}], "agreement": {"margin": 10.0, "all methods": {"on_each_member's_sign": {"agree": 5, "disagree": 0}, "on_each_pair's_order": {"agree": 10, "disagree": 0}}, "HSE06 against r²SCAN": {"on_each_member's_sign": {"agree": 5, "disagree": 0}, "on_each_pair's_order": {"agree": 10, "disagree": 0}, "mean_difference": 25.0, "mean_absolute_difference_as_percent_of_the_mean_size": 1.7, "mean_absolute_difference_in_changes_between_members_as_percent_of_their_mean_size": 7.7}, "PBEsol against r²SCAN": {"on_each_member's_sign": {"agree": 5, "disagree": 0}, "on_each_pair's_order": {"agree": 10, "disagree": 0}, "mean_difference": -18.0, "mean_absolute_difference_as_percent_of_the_mean_size": 1.5, "mean_absolute_difference_in_changes_between_members_as_percent_of_their_mean_size": 17.5}, "RPBE against r²SCAN": {"on_each_member's_sign": {"agree": 5, "disagree": 0}, "on_each_pair's_order": {"agree": 10, "disagree": 0}, "mean_difference": -24.2, "mean_absolute_difference_as_percent_of_the_mean_size": 1.6, "mean_absolute_difference_in_changes_between_members_as_percent_of_their_mean_size": 11.1}}}]}